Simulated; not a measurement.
{"material": "amorphous Ge₃₈As₅Se₄₉S₈", "family": "chalcogenide glasses", "design": {"Ge": 38, "As": 5, "Sb": 0, "Si": 0, "Ga": 0, "chalcogens": {"Se": 86, "S": 14}}, "nominal_atomic_percent": {"Ge": 38, "As": 5, "Se": 49.02, "S": 7.98}, "method": "One small cell of this glass, which a learned potential quenched from the melt. r²SCAN-D3 in the DFT code relaxed the atoms without spin, in a cell whose volume the potential had set, and HSE06 was run on the result. A gap lies between a cell's highest filled and lowest empty levels at Γ. The gap without tail states leaves about four orbitals per hundred atoms out of each band. The formation energy is from the elements' crystals, with no correction. The quench is many orders of magnitude faster than any real melt's, and the glass has no hydrogen or pores, so a deposited film may be denser or lighter. This composition may crystallise or unmix when it is really melted. In tests r²SCAN-D3 lowered the potential's resting cells by 20 to 75 meV/atom, so the potential's structures are approximate.", "check_against_measurements": "None of these values has been checked against measurements.", "atoms_in_the_cell": {"As": 4, "Ge": 30, "S": 6, "Se": 39}, "shows_crystalline_order": false, "formation_energy_ev_per_atom": -0.17, "r2scan_gap_ev": 1.028, "r2scan_gap_without_tail_states_ev": 1.503, "hse06_gap_ev": 1.427, "hse06_gap_without_tail_states_ev": 1.941, "relaxation": {"converged": true, "steps": 23, "energy_change_ev": -3.292, "largest_force_left_ev_per_angstrom": 0.04}, "structure_from_the_learned_potential": {"cubic_cell_side_angstrom": 13.091, "positions_angstrom": {"As": [[5.451, 4.812, 6.114], [9.912, 3.015, 8.343], [1.477, 7.303, 12.254], [5.435, 7.852, 12.112]], "Ge": [[12.473, 12.71, 8.036], [10.519, 12.767, 10.81], [2.859, 9.626, 6.886], [12.794, 3.069, 5.676], [9.023, 1.648, 0.427], [5.209, 4.698, 8.63], [2.47, 1.739, 1.424], [6.148, 12.684, 0.489], [4.32, 7.966, 1.213], [10.91, 12.839, 1.344], [10.44, 9.708, 8.744], [6.281, 10.054, 7.726], [5.162, 7.168, 5.416], [2.823, 5.659, 10.886], [7.817, 10.309, 11.343], [12.443, 9.991, 5.779], [6.243, 4.782, 1.884], [2.708, 11.143, 0.486], [3.301, 2.237, 4.483], [11.058, 6.048, 1.711], [3.169, 3.106, 8.378], [4.453, 13.013, 6.848], [12.144, 3.21, 1.563], [6.115, 5.397, 12.255], [0.466, 6.5, 8.427], [10.559, 5.316, 7.706], [7.8, 4.422, 5.609], [9.753, 11.846, 5.275], [12.899, 10.55, 12.085], [11.135, 8.959, 2.669]], "S": [[12.81, 5.031, 2.69], [9.858, 11.021, 12.067], [4.059, 6.555, 9.231], [9.579, 1.599, 11.282], [2.356, 6.9, 1.192], [5.173, 1.494, 5.399]], "Se": [[9.787, 10.985, 2.775], [11.596, 8.039, 0.501], [10.311, 4.205, 0.315], [7.127, 4.705, 10.1], [11.375, 1.513, 3.02], [12.226, 2.21, 8.024], [4.063, 4.11, 12.15], [0.112, 8.833, 3.888], [7.408, 8.744, 0.001], [6.68, 12.362, 7.463], [6.313, 12.068, 11.169], [8.731, 6.355, 6.632], [5.825, 7.058, 2.925], [9.935, 12.311, 8.513], [2.211, 3.63, 6.119], [12.436, 5.559, 6.254], [2.323, 9.666, 11.66], [3.609, 0.23, 12.919], [1.318, 4.172, 9.689], [8.091, 3.994, 3.285], [10.14, 9.408, 6.201], [6.628, 9.005, 5.635], [0.6, 9.646, 7.806], [1.91, 0.627, 3.439], [8.876, 2.391, 6.283], [12.259, 12.324, 5.282], [7.922, 9.014, 9.28], [12.908, 12.815, 10.829], [2.86, 7.655, 5.522], [3.232, 11.478, 5.478], [3.16, 0.718, 8.693], [3.789, 3.492, 2.51], [0.437, 11.539, 1.186], [9.733, 7.136, 3.322], [4.207, 9.807, 8.819], [11.336, 6.585, 9.543], [0.733, 2.55, 0.033], [4.082, 10.157, 2.128], [6.659, 1.996, 0.144]]}}, "structure_relaxed_by_dft": {"cubic_cell_side_angstrom": 13.091, "positions_angstrom": {"As": [[5.526, 5.02, 5.923], [10.041, 3.176, 8.568], [1.603, 6.849, 12.449], [5.787, 7.415, 12.126]], "Ge": [[12.545, 13.068, 8.528], [10.009, 12.953, 10.745], [2.941, 9.726, 6.782], [12.814, 3.313, 5.552], [8.858, 1.375, 0.386], [5.307, 4.795, 8.394], [2.864, 2.172, 1.259], [5.607, 11.978, 0.668], [4.588, 7.732, 1.183], [10.872, 12.973, 1.187], [10.466, 10.056, 8.656], [6.29, 10.214, 7.803], [5.315, 7.376, 5.191], [3.106, 5.412, 10.972], [7.886, 9.981, 11.459], [12.56, 10.211, 5.663], [6.404, 4.157, 1.773], [2.424, 10.717, 0.274], [3.439, 2.439, 4.464], [9.825, 5.873, 2.001], [3.248, 3.198, 8.29], [4.462, 0.024, 6.851], [11.896, 3.243, 1.491], [6.611, 4.933, 12.167], [0.677, 6.449, 8.531], [10.652, 5.493, 7.922], [7.937, 4.668, 5.737], [9.955, 12.127, 5.062], [12.492, 9.964, 12.009], [11.166, 9.09, 2.541]], "S": [[11.921, 5.081, 2.718], [9.873, 10.981, 11.896], [4.113, 6.488, 9.231], [8.262, 1.046, 11.261], [2.607, 6.651, 1.33], [5.236, 1.653, 5.537]], "Se": [[9.796, 11.146, 2.616], [11.636, 8.162, 0.41], [10.086, 3.417, 13.023], [7.181, 4.399, 9.716], [11.405, 1.461, 2.967], [12.294, 2.454, 7.926], [4.411, 3.774, 12.004], [0.186, 9.114, 3.725], [7.983, 8.084, 12.853], [6.659, 12.531, 7.632], [5.907, 11.172, 11.432], [8.846, 6.541, 6.847], [6.14, 7.224, 2.94], [9.948, 12.518, 8.373], [2.228, 3.791, 6.089], [12.506, 5.719, 6.393], [2.291, 9.022, 11.563], [3.433, 12.755, 12.742], [1.472, 4.057, 9.742], [8.363, 4.121, 3.446], [10.244, 9.716, 6.136], [6.606, 9.347, 5.625], [0.689, 9.615, 7.655], [1.974, 1.054, 3.365], [8.866, 2.618, 6.561], [12.416, 12.516, 5.334], [8.044, 9.14, 9.131], [12.185, 0.562, 11.005], [2.981, 7.733, 5.485], [3.325, 11.603, 5.395], [3.03, 0.813, 8.592], [4.108, 4.095, 2.931], [0.243, 11.424, 0.762], [9.745, 7.667, 3.71], [4.166, 9.878, 8.803], [11.549, 6.66, 9.736], [0.782, 3.065, 0.196], [4.03, 9.972, 1.92], [6.606, 1.736, 1.247]]}}, "run_times": ["a learned potential's quench at 0.5 K/ps in LAMMPS, 4 melts to a run, 4 runs (400 atoms): 6,695 to 7,127 s each on 4 vCPUs (AMD EPYC).", "a learned potential's quench of 6 small cells in LAMMPS (79 atoms): 259 s on 4 vCPUs (Intel Xeon).", "r²SCAN-D3 relaxation, 6 runs (78 to 82 atoms): 139 to 260 s each on 16 vCPUs (AMD EPYC, Intel Xeon).", "r²SCAN-D3 single point, 6 runs (78 to 82 atoms): 9 to 19 s each on 16 vCPUs (AMD EPYC, Intel Xeon).", "HSE06 single point, 6 runs (78 to 82 atoms): 25 to 54 s each on 16 vCPUs (AMD EPYC, Intel Xeon)."]}